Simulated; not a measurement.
{"series": "The slip by 1/2[1 -1 0] on (1 1 1), in the shuffle set in zinc-blende ZnSe, by biaxial strain", "what_changes": "the biaxial strain", "about": "These values are gathered from the members' own records, and the series may have further members that aren't given here. A pair of members is compared in the methods that have both. The methods disagree on it if two put it in opposite orders, each by more than any stated margin, and it's otherwise too close to tell if one is within that margin. Signs are counted likewise. A percentage is null where the mean size is within the margin. Agreement between methods doesn't show that they're right.", "quantities": [{"quantity": "the highest energy on the straight path, in mJ/m²", "methods_and_checks": [{"for": ["−2% of biaxial strain", "+2% of biaxial strain"], "about": "r²SCAN relaxed a member in the DFT code, with plane waves and PAW, and any other functional is a single point on that structure, scaled to its own volume but for HSE06 and TASK. The strain lies in the fault's plane, and the crystal is free along the normal. The energy of slip hasn't been checked against measurements. The effect of strain or of carriers hasn't been checked against measurements."}, {"for": ["none"], "about": "r²SCAN relaxed a member in the DFT code, with plane waves and PAW, and any other functional is a single point on that structure, scaled to its own volume but for HSE06 and TASK. The energy of slip hasn't been checked against measurements."}], "members": [{"member": "−2% of biaxial strain", "r2SCAN": 828.0, "HSE06": 801.0, "PBEsol": 766.0, "LDA": 816.0}, {"member": "none", "r2SCAN": 866.0, "HSE06": 840.0, "PBEsol": 807.0, "LDA": 860.0}, {"member": "+2% of biaxial strain", "r2SCAN": 898.0, "HSE06": 873.0, "PBEsol": 839.0, "LDA": 892.0}], "agreement": {"margin": 5.0, "all methods": {"on_each_member's_sign": {"agree": 3, "disagree": 0}, "on_each_pair's_order": {"agree": 3, "disagree": 0}}, "HSE06 against r2SCAN": {"on_each_member's_sign": {"agree": 3, "disagree": 0}, "on_each_pair's_order": {"agree": 3, "disagree": 0}, "mean_difference": -26.0, "mean_absolute_difference_as_percent_of_the_mean_size": 3.0, "mean_absolute_difference_in_changes_between_members_as_percent_of_their_mean_size": 2.9}, "PBEsol against r2SCAN": {"on_each_member's_sign": {"agree": 3, "disagree": 0}, "on_each_pair's_order": {"agree": 3, "disagree": 0}, "mean_difference": -60.0, "mean_absolute_difference_as_percent_of_the_mean_size": 6.9, "mean_absolute_difference_in_changes_between_members_as_percent_of_their_mean_size": 4.3}, "LDA against r2SCAN": {"on_each_member's_sign": {"agree": 3, "disagree": 0}, "on_each_pair's_order": {"agree": 3, "disagree": 0}, "mean_difference": -8.0, "mean_absolute_difference_as_percent_of_the_mean_size": 0.9, "mean_absolute_difference_in_changes_between_members_as_percent_of_their_mean_size": 8.6}}}, {"quantity": "the highest energy on the path that relaxes sideways, in mJ/m²", "methods_and_checks": [{"for": ["−2% of biaxial strain", "+2% of biaxial strain"], "about": "r²SCAN relaxed a member in the DFT code, with plane waves and PAW, and any other functional is a single point on that structure, scaled to its own volume but for HSE06 and TASK. The strain lies in the fault's plane, and the crystal is free along the normal. The energy of slip hasn't been checked against measurements. The effect of strain or of carriers hasn't been checked against measurements."}, {"for": ["none"], "about": "r²SCAN relaxed a member in the DFT code, with plane waves and PAW, and any other functional is a single point on that structure, scaled to its own volume but for HSE06 and TASK. The energy of slip hasn't been checked against measurements."}], "members": [{"member": "−2% of biaxial strain", "r2SCAN": 724.0, "HSE06": 709.0, "PBEsol": 668.0, "LDA": 709.0}, {"member": "none", "r2SCAN": 758.0, "HSE06": 745.0, "PBEsol": 707.0, "LDA": 751.0}, {"member": "+2% of biaxial strain", "r2SCAN": 785.0, "HSE06": 774.0, "PBEsol": 736.0, "LDA": 781.0}], "agreement": {"margin": 5.0, "all methods": {"on_each_member's_sign": {"agree": 3, "disagree": 0}, "on_each_pair's_order": {"agree": 3, "disagree": 0}}, "HSE06 against r2SCAN": {"on_each_member's_sign": {"agree": 3, "disagree": 0}, "on_each_pair's_order": {"agree": 3, "disagree": 0}, "mean_difference": -13.0, "mean_absolute_difference_as_percent_of_the_mean_size": 1.7, "mean_absolute_difference_in_changes_between_members_as_percent_of_their_mean_size": 6.6}, "PBEsol against r2SCAN": {"on_each_member's_sign": {"agree": 3, "disagree": 0}, "on_each_pair's_order": {"agree": 3, "disagree": 0}, "mean_difference": -52.0, "mean_absolute_difference_as_percent_of_the_mean_size": 6.9, "mean_absolute_difference_in_changes_between_members_as_percent_of_their_mean_size": 11.5}, "LDA against r2SCAN": {"on_each_member's_sign": {"agree": 3, "disagree": 0}, "on_each_pair's_order": {"agree": 3, "disagree": 0}, "mean_difference": -8.67, "mean_absolute_difference_as_percent_of_the_mean_size": 1.1, "mean_absolute_difference_in_changes_between_members_as_percent_of_their_mean_size": 18.0}}}]}